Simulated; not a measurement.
{"series": "Local modes of H_i–H_i in α-Al₂O₃, by charge", "what_changes": "the charge", "about": "These values are gathered from the members' own records, and the series may have further members that aren't given here. A pair of members is compared in the methods that have both. The methods disagree on it if two put it in opposite orders, each by more than any stated margin, and it's otherwise too close to tell if one is within that margin. Signs are counted likewise. A percentage is null where the mean size is within the margin. Agreement between methods doesn't show that they're right.", "quantities": [{"quantity": "the harmonic wavenumber of the highest local vibrational mode of the defect's light atoms and their neighbours, in cm⁻¹", "methods_and_checks": ["Plane-wave PAW DFT in VASP, by finite displacements, in cells of 64 to 224 sites. Each method relaxes the defect itself, on one fixed lattice. A mode counts as local only outside the host's phonon bands, so a defect with none may still vibrate faster than one whose mode lies in a gap between them. Another method's value is for the mode that is highest in r²SCAN, though it may not be that method's own highest. It's r²SCAN's value times their ratio, which may be from a smaller cell or fewer k-points. A small v is a vacancy. For modes of H, r²SCAN passed a check against 43 measured lines, mostly stretches, in Si, Ge, III–V and II–VI compounds and oxides. Taking the anharmonic fundamental where one is given, it was 3.3% off on average and 12% at worst, and its changes between defects in one host were 15% off, with the right sign in all 61 that were over 3%. Ten of those stretches have only a harmonic value, which was 5% too high on average. With the same anharmonic shifts, HSE06 was about 4% off (mostly too high), PBEsol 6% (mostly too low) and RPBE 3%."], "members": [{"member": "0", "note": "In r²SCAN it lies 441% above the host's phonon bands. The light atom with the largest share is H (50%), which is nearest to H at 0.71 Å.", "r²SCAN": 4741.0, "HSE06": 4746.0, "PBEsol": 4438.0, "RPBE": 4627.0}, {"member": "+2", "note": "In r²SCAN it lies 271% above the host's phonon bands. The light atom with the largest share is H (93%), which is nearest to O at 0.99 Å.", "r²SCAN": 3257.0, "HSE06": 3342.0, "PBEsol": 3002.0, "RPBE": 3146.0}], "agreement": {"margin": 10.0, "all methods": {"on_each_member's_sign": {"agree": 2, "disagree": 0}, "on_each_pair's_order": {"agree": 1, "disagree": 0}}, "HSE06 against r²SCAN": {"on_each_member's_sign": {"agree": 2, "disagree": 0}, "on_each_pair's_order": {"agree": 1, "disagree": 0}, "mean_difference": 45.0, "mean_absolute_difference_as_percent_of_the_mean_size": 1.1, "mean_absolute_difference_in_changes_between_members_as_percent_of_their_mean_size": 5.4}, "PBEsol against r²SCAN": {"on_each_member's_sign": {"agree": 2, "disagree": 0}, "on_each_pair's_order": {"agree": 1, "disagree": 0}, "mean_difference": -279.0, "mean_absolute_difference_as_percent_of_the_mean_size": 7.0, "mean_absolute_difference_in_changes_between_members_as_percent_of_their_mean_size": 3.2}, "RPBE against r²SCAN": {"on_each_member's_sign": {"agree": 2, "disagree": 0}, "on_each_pair's_order": {"agree": 1, "disagree": 0}, "mean_difference": -112.0, "mean_absolute_difference_as_percent_of_the_mean_size": 2.8, "mean_absolute_difference_in_changes_between_members_as_percent_of_their_mean_size": 0.2}}}]}